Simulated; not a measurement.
{"series": "Fe clusters on TiN(111), with a full layer of O in the places of the next N", "what_changes": "the number of atoms", "about": "These values are gathered from the members' own records, and the series may have further members that aren't given here. A pair of members is compared in the methods that have both. The methods disagree on it if two put it in opposite orders, each by more than any stated margin, and it's otherwise too close to tell if one is within that margin. Signs are counted likewise. A percentage is null where the mean size is within the margin. Agreement between methods doesn't show that they're right.", "quantities": [{"quantity": "heaped less flat, for the whole cluster (positive if flat is lower), in eV", "methods_and_checks": ["Slab DFT in our DFT code, on the lowest flat and heaped clusters that a search with learned potentials and DFT found. Each semilocal method relaxed those, and any hybrid's or VASP's values are single points. A positive binding is a gain. One that breaks or much stretches a bond of the slab counts as reacted, and is used only where no other was found, or where most clusters react. A cluster is heaped if an atom sits on top of others, or stands over 1.2 Å above one and clearly further from the slab, so an upright one counts. Any other is called flat, and can be tilted, puckered or even three-dimensional. Either may be a saddle. This method missed our own marks against measurements. In r²SCAN+rVV10, dimers' binding on metals had a median error of 47% (0.09 eV; always guessing the measured median gives 34%), too strong in 6 of 14, with the right sign in 10 of 11 changes over 0.1 eV. Lone atoms' binding, nearly all on metals, had a median error of 26% (0.53 eV; always guessing the measured median gives 15%), too strong in 21 of 26, with the right sign in 48 of 62 changes over 0.1 eV. Whether the flat cluster of six is the lower gave the observed wetting in 50 of 59 pairs, and wrongly said 'wets' in 9 and 'does not wet' in 0, while guessing that metals alone are wetted gets 50. No nitride, silica or passivated face was among these. The search can miss a form's lowest cluster, and the slab, its mesh or a sheet's cell can be too small. A search of twice the effort from another seed, on 25 random pairs whose surface mostly stays intact, ended over 0.1 eV lower for 8 of 129 structures and as much higher for 1 (by at most 1.2 eV, or 11% of that one's binding against free atoms). It found 6 forms that the first hadn't, and missed 3. With a denser mesh (and a metal one layer thicker) or a wider sheet, the binding per atom of 12 clusters of four against free atoms moved by at most 0.09 eV (2%). Heaped less flat moved by at most 0.11 eV (10% of its mean size), but for one case whose new search missed the lowest heap, by 2.0 eV."], "members": [{"member": "2 atoms", "r²SCAN+rVV10": 0.63, "RPBE": 0.33}, {"member": "3 atoms", "note": "A reacted structure lies 1.1 eV lower in r²SCAN+rVV10. Its own record lists doubts.", "r²SCAN+rVV10": 0.22, "RPBE": 0.04}, {"member": "4 atoms", "note": "Its own record lists doubts.", "r²SCAN+rVV10": -0.27, "RPBE": -0.12}, {"member": "5 atoms", "note": "Its own record lists doubts.", "r²SCAN+rVV10": -0.21, "RPBE": -0.13}, {"member": "6 atoms", "note": "Its own record lists doubts.", "r²SCAN+rVV10": -0.78, "RPBE": -0.75}], "agreement": {"margin": 0.05, "RPBE against r²SCAN+rVV10": {"on_each_member's_sign": {"agree": 4, "disagree": 0, "too_close_to_tell": 1}, "on_each_pair's_order": {"agree": 9, "disagree": 0, "too_close_to_tell": 1}, "mean_difference": -0.044, "mean_absolute_difference_as_percent_of_the_mean_size": 35.1, "mean_absolute_difference_in_changes_between_members_as_percent_of_their_mean_size": 35.0}}}, {"quantity": "binding of the last atom, against a lone adatom, in eV", "methods_and_checks": ["Slab DFT in our DFT code, on the lowest flat and heaped clusters that a search with learned potentials and DFT found. Each semilocal method relaxed those, and any hybrid's or VASP's values are single points. A positive binding is a gain. One that breaks or much stretches a bond of the slab counts as reacted, and is used only where no other was found, or where most clusters react. A cluster is heaped if an atom sits on top of others, or stands over 1.2 Å above one and clearly further from the slab, so an upright one counts. Any other is called flat, and can be tilted, puckered or even three-dimensional. Either may be a saddle. This method missed our own marks against measurements. In r²SCAN+rVV10, dimers' binding on metals had a median error of 47% (0.09 eV; always guessing the measured median gives 34%), too strong in 6 of 14, with the right sign in 10 of 11 changes over 0.1 eV. Lone atoms' binding, nearly all on metals, had a median error of 26% (0.53 eV; always guessing the measured median gives 15%), too strong in 21 of 26, with the right sign in 48 of 62 changes over 0.1 eV. Whether the flat cluster of six is the lower gave the observed wetting in 50 of 59 pairs, and wrongly said 'wets' in 9 and 'does not wet' in 0, while guessing that metals alone are wetted gets 50. No nitride, silica or passivated face was among these. The search can miss a form's lowest cluster, and the slab, its mesh or a sheet's cell can be too small. A search of twice the effort from another seed, on 25 random pairs whose surface mostly stays intact, ended over 0.1 eV lower for 8 of 129 structures and as much higher for 1 (by at most 1.2 eV, or 11% of that one's binding against free atoms). It found 6 forms that the first hadn't, and missed 3. With a denser mesh (and a metal one layer thicker) or a wider sheet, the binding per atom of 12 clusters of four against free atoms moved by at most 0.09 eV (2%). Heaped less flat moved by at most 0.11 eV (10% of its mean size), but for one case whose new search missed the lowest heap, by 2.0 eV."], "members": [{"member": "2 atoms", "r²SCAN+rVV10": -0.39, "RPBE": -0.33}, {"member": "3 atoms", "note": "A reacted structure lies 1.1 eV lower in r²SCAN+rVV10. Its own record lists doubts.", "r²SCAN+rVV10": 0.46, "RPBE": 0.54}, {"member": "4 atoms", "note": "Its own record lists doubts.", "r²SCAN+rVV10": 0.61, "RPBE": 0.66}, {"member": "5 atoms", "note": "Its own record lists doubts.", "r²SCAN+rVV10": 0.48, "RPBE": 0.51}, {"member": "6 atoms", "note": "Its own record lists doubts.", "r²SCAN+rVV10": 1.02, "RPBE": 1.06}], "agreement": {"margin": 0.05, "RPBE against r²SCAN+rVV10": {"on_each_member's_sign": {"agree": 5, "disagree": 0}, "on_each_pair's_order": {"agree": 9, "disagree": 0, "too_close_to_tell": 1}, "mean_difference": 0.052, "mean_absolute_difference_as_percent_of_the_mean_size": 8.8, "mean_absolute_difference_in_changes_between_members_as_percent_of_their_mean_size": 4.0}}}, {"quantity": "energy per atom over the bulk metal, in eV", "methods_and_checks": ["Slab DFT in our DFT code, on the lowest flat and heaped clusters that a search with learned potentials and DFT found. Each semilocal method relaxed those, and any hybrid's or VASP's values are single points. A positive binding is a gain. One that breaks or much stretches a bond of the slab counts as reacted, and is used only where no other was found, or where most clusters react. A cluster is heaped if an atom sits on top of others, or stands over 1.2 Å above one and clearly further from the slab, so an upright one counts. Any other is called flat, and can be tilted, puckered or even three-dimensional. Either may be a saddle. This method missed our own marks against measurements. In r²SCAN+rVV10, dimers' binding on metals had a median error of 47% (0.09 eV; always guessing the measured median gives 34%), too strong in 6 of 14, with the right sign in 10 of 11 changes over 0.1 eV. Lone atoms' binding, nearly all on metals, had a median error of 26% (0.53 eV; always guessing the measured median gives 15%), too strong in 21 of 26, with the right sign in 48 of 62 changes over 0.1 eV. Whether the flat cluster of six is the lower gave the observed wetting in 50 of 59 pairs, and wrongly said 'wets' in 9 and 'does not wet' in 0, while guessing that metals alone are wetted gets 50. No nitride, silica or passivated face was among these. The search can miss a form's lowest cluster, and the slab, its mesh or a sheet's cell can be too small. A search of twice the effort from another seed, on 25 random pairs whose surface mostly stays intact, ended over 0.1 eV lower for 8 of 129 structures and as much higher for 1 (by at most 1.2 eV, or 11% of that one's binding against free atoms). It found 6 forms that the first hadn't, and missed 3. With a denser mesh (and a metal one layer thicker) or a wider sheet, the binding per atom of 12 clusters of four against free atoms moved by at most 0.09 eV (2%). Heaped less flat moved by at most 0.11 eV (10% of its mean size), but for one case whose new search missed the lowest heap, by 2.0 eV."], "members": [{"member": "2 atoms", "r²SCAN+rVV10": 2.17, "RPBE": 2.13}, {"member": "3 atoms", "note": "A reacted structure lies 1.1 eV lower in r²SCAN+rVV10. Its own record lists doubts.", "r²SCAN+rVV10": 1.95, "RPBE": 1.9}, {"member": "4 atoms", "note": "Its own record lists doubts.", "r²SCAN+rVV10": 1.8, "RPBE": 1.75}, {"member": "5 atoms", "note": "Its own record lists doubts.", "r²SCAN+rVV10": 1.74, "RPBE": 1.69}, {"member": "6 atoms", "note": "Its own record lists doubts.", "r²SCAN+rVV10": 1.61, "RPBE": 1.56}], "agreement": {"margin": 0.04, "RPBE against r²SCAN+rVV10": {"on_each_member's_sign": {"agree": 5, "disagree": 0}, "on_each_pair's_order": {"agree": 10, "disagree": 0}, "mean_difference": -0.048, "mean_absolute_difference_as_percent_of_the_mean_size": 2.6, "mean_absolute_difference_in_changes_between_members_as_percent_of_their_mean_size": 1.5}}}]}